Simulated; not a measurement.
{"reaction": "RhCl(CO)2 + CH3CH2I → Rh(C2H5)ClI(CO)2", "what": "Oxidative addition in the gas: the metal inserts into the C–I bond of CH3CH2I.", "about": "One reaction of two uncharged molecules in the gas. The first is a precursor for atomic layer or chemical vapour deposition, a fragment of one or the product of its earlier exchanges, and the other a co-reactant, etchant, by-product or radical that it may meet. Such reactions run where doses overlap, and are only analogues of those on a surface. The reaction was listed by rule, so the same pair may react faster in another way, and its molecules may never have been made. Each is taken as a monomer, though some, such as BH3 and many of Al's, dimerise. Formulas show which atoms are joined, and no multiple bonds.", "method": {"program": "PySCF 2.15.1, in Gaussian basis sets with density fitting. Elements beyond Kr have scalar-relativistic core potentials, and lighter ones no relativity.", "search": "The learned potential OrbMol-v2 searched each molecule's shapes, conformers and spins. It sought the path from random guesses with the bonds half made, and by drawing the free molecules together, and followed each saddle down on both sides. Isomers of one complex are taken to interconvert freely.", "structures": "The lowest few forms of each molecule and the lowest path's saddles were relaxed in ωB97X-D3(BJ), in def2-TZVP with def2-SVP on C and H. So were that path's intermediates, and the reactants' complex and the deepest one where the potential binds them by over 34 kJ/mol, in one whole spin. That functional also gave the harmonic vibrations (by finite differences), the dipoles, the Mayer bond orders and the Hirshfeld charges, whose free atoms are spherical, spin-restricted Hartree–Fock ones.", "energies": "Single points on those structures in def2-TZVPD, with no counterpoise correction. ωB97M-V is the main method, and each molecule has the spin that is lowest in it. Open shells are unrestricted, and so is a singlet saddle, pair's complex or molecule with a partly filled d shell, where ωB97X-D3(BJ) finds that lower. Those states were tested for stability only in that functional, from which the others start. The d⁰ molecules of Cr, Ru and Os were tested too, unless a doubt says otherwise, but are taken as open shells only where all four functionals prefer that by 8 kJ/mol or more, since exact exchange favours it. Other singlet molecules are restricted and untested. r²SCAN has no exact exchange, and usually puts barriers too low. Spin–orbit coupling is left out, but for the levels of free O, OH and halogen atoms, which are from separate first-order PBE0 runs in our DFT code.", "CCSD(T)": "On restricted Hartree–Fock orbitals with a frozen core, in def2-TZVPP, plus MP2's change on going to def2-QZVPP. It isn't extrapolated to a complete basis. Transition metals' outer s and p shells, and the d shells of Ga to Br and In to I, are correlated in these valence bases with no counterpoise correction, which overbinds their saddles and complexes (by up to 26 kJ/mol, or 39%, in a few tests in MP2).", "thermal_terms": "Ideal gases at 1 bar, of rigid rotors with unscaled harmonic vibrations, each in one conformer. The entropy of modes under about 100 cm⁻¹ is damped by Grimme's formula. All the methods share these terms.", "rates": "Transition-state theory from the free reactants over each saddle, with Eckart's tunnelling. That is in series with their meeting, as hard spheres 5 Å across, and with the products' parting, by detailed balance with such a meeting (or for a single product, with its falling apart at kT/h). They're forward rates, in the limit of high pressure, with any complex in a steady state. An error of 10 kJ/mol changes one eightfold at 300 °C. The shared entropies' error can be tenfold too, and isn't in the spread."}, "known_errors": ["Against measurements on small molecules, ωB97M-V missed three of our five marks. Its reaction enthalpies are off by 7 kJ/mol on average (8%) in 27 cases with no transition metal, which passed, and by 20 (24%) in 14 with one, which missed. Its 16 rates of abstraction are off threefold on average, which passed. Its 12 other rates are off twentyfold, and their changes between like cases by 106%, which missed. The worst are its only two of transition metals: Ti(NMe2)4 with NH3 is ten million times too slow, for no known reason, and Fe(CO)4 with H2, which changes spin, 20,000 times too fast. Its 20 activation energies are off by 7 kJ/mol (42%), which missed. In that order CCSD(T), which lacks that Ti case, is off by 6%, 16%, elevenfold, eightfold and 21%. Four more cases have no calculated rate. Nearly all the rates are of silanes and germanes, and none is of Mo, W, Ru, Rh or Ir, nor of an exchange between centres, a silylation, an addition to an oxo or a transfer of O.", "In 47 random cases with a rate, most of them small, a separate search from other random starts gave one over ten times higher in 1 (2%), by 300,000 times, and over ten times lower in 2.", "DFT refines only the potential's lowest saddle for a stage, unless that fails. "], "molecules": {"RhCl(CO)2": {"spin": "singlet", "charges_e": ["Rh +0.27"], "dipole_D": 3.4, "symmetry_number": 1}, "CH3CH2I": {"spin": "singlet", "reacting_bonds": ["C–I 2.13 Å, order 1.03"], "charges_e": ["C -0.08"], "dipole_D": 1.91, "symmetry_number": 1}, "Rh(C2H5)ClI(CO)2": {"spin": "singlet", "reacting_bonds": ["Rh–C 2.06 Å, order 1.04", "Rh–I 2.59 Å, order 0.99"], "charges_e": ["Rh +0.31"], "dipole_D": 1.96, "symmetry_number": 1}}, "the_parted_bond_in_the_product": "C–I 3.44 Å, order 0.00", "reaction_enthalpy_at_298_K_kJ_mol": {"ωB97M-V": -76.3, "PW6B95-D3(BJ)": -71.7, "PBE0-D3(BJ)": -69.8, "r²SCAN-D4": -78.3, "CCSD(T)": -81.1, "range": "11.3 kJ/mol, 15% of their mean size", "signs": "agree"}, "of_which_zero_point_kJ_mol": 3.5, "reaction_entropy_at_298_K_J_mol_K": -172.1, "ωB97M-V_reaction_free_energy_at_1_bar_kJ_mol": {"100 °C": -11.3, "200 °C": 6.8, "300 °C": 24.9, "400 °C": 42.8}, "paths": [{"whole_spin": "singlet", "tries": 192, "path": "The lowest found. A lower one may exist.", "stages": [{"saddle_between": "the reactants' complex and the product, by descents in DFT", "imaginary_mode_cm-1": "320i", "enthalpy_over_the_free_reactants_at_298_K_kJ_mol": {"ωB97M-V": 13.0, "PW6B95-D3(BJ)": 2.4, "PBE0-D3(BJ)": 3.6, "r²SCAN-D4": -11.4, "CCSD(T)": -3.7, "range": "24.4 kJ/mol, of values near zero", "signs": "differ"}, "of_which_zero_point_kJ_mol": -0.4, "entropy_at_298_K_J_mol_K": -180.5, "parting": ["C–I 2.60 Å, order 0.52"], "forming": ["Rh–C 2.41 Å, order 0.45", "Rh–I 2.56 Å, order 0.73"], "charge_on_the_first_reactants_atoms_e": -0.12, "structure_Å": "Rh 0.00 0.00 0.00; C -0.50 1.79 0.22; O -0.81 2.88 0.37; C -0.11 0.04 -1.92; O -0.16 0.02 -3.05; Cl 0.53 -2.25 -0.28; C 2.62 1.53 1.63; H 2.58 1.55 2.73; H 2.05 2.38 1.24; H 3.67 1.67 1.31; C 2.16 0.22 1.05; H 2.55 -0.69 1.51; H 2.27 0.15 -0.03; I 0.09 -0.26 2.55"}], "lowest_complexes_found": [{"what": "the reactants' complex", "enthalpy_over_the_free_reactants_at_298_K_kJ_mol": {"ωB97M-V": -102.3, "PW6B95-D3(BJ)": -100.8, "PBE0-D3(BJ)": -103.1, "r²SCAN-D4": -100.0, "range": "3.1 kJ/mol, 3% of their mean size", "signs": "agree"}, "entropy_at_298_K_J_mol_K": -168.0, "parting": ["C–I 2.13 Å, order 1.00"], "forming": ["Rh–C 3.80 Å, order 0.00", "Rh–I 2.66 Å, order 0.52"], "charge_on_the_first_reactants_atoms_e": -0.24}]}], "rates": {"°C": [100, 200, 300, 400], "log10_rate_constant_cm3_per_molecule_and_s": {"ωB97M-V": [-17.7, -17.2, -16.8, -16.6], "PW6B95-D3(BJ)": [-16.2, -16.1, -15.9, -15.8], "PBE0-D3(BJ)": [-16.4, -16.2, -16.0, -15.8], "r²SCAN-D4": [-14.3, -14.5, -14.6, -14.7], "CCSD(T)": [-15.4, -15.4, -15.3, -15.3], "range": [3.4, 2.7, 2.2, 1.9]}, "ωB97M-V_log10_chance_per_collision": [-8.1, -7.6, -7.3, -7.1], "ωB97M-V_limited_at_300_°C_by": "a saddle", "ωB97M-V_tunnelling_factor_at_the_highest_saddle": [1.1, 1.0, 1.0, 1.0]}, "doubts": ["A single product has to lose its energy in collisions, so at a reactor's low pressure the rate can be far lower, or the product may fall apart in another way.", "Only side-on paths were sought, and none by attack on the carbon's back or by radicals."], "run_times": ["search over shapes, conformers and spins, with the learned potential OrbMol-v2, 3 runs (6 to 14 atoms): 19 to 54 s each on 4 vCPUs (AMD EPYC, Intel Xeon).", "ωB97X-D3(BJ) relaxations and vibrations, and single points in four functionals, in PySCF (6 atoms): 1,873 s on 16 vCPUs (AMD EPYC).", "ωB97X-D3(BJ) relaxations and vibrations, and single points in four functionals, in PySCF (8 atoms): 100 s on 4 vCPUs (AMD EPYC).", "ωB97X-D3(BJ) relaxations and vibrations, and single points in four functionals, in PySCF (14 atoms): 1,987 s on 8 vCPUs (AMD EPYC).", "search for a reaction's path, with the learned potential OrbMol-v2, 2 runs (14 atoms): 282 to 573 s each on 16 vCPUs (AMD EPYC).", "ωB97X-D3(BJ) saddle search and vibrations, and single points in four functionals, in PySCF (14 atoms): 2,451 s on 8 vCPUs (AMD EPYC).", "ωB97X-D3(BJ) relaxation of a complex, its vibrations, and single points in four functionals, in PySCF (14 atoms): 1,259 s on 8 vCPUs (AMD EPYC).", "CCSD(T) in a triple-zeta basis, and MP2 in that and a quadruple-zeta one, in PySCF, 2 runs (14 atoms): 5,199 to 5,825 s each on 32 vCPUs (AMD EPYC).", "CCSD(T) in a triple-zeta basis, and MP2 in that and a quadruple-zeta one, in PySCF, 2 runs (6 to 8 atoms): 102 to 564 s each on 8 vCPUs (AMD EPYC)."]}